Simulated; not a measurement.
{"property": "energy of slip along a plane", "host": "HfN", "host_structure": "rock-salt", "slip": "slip by 1/6[-1 -1 2] on (1 1 1)", "series": ["The slip by 1/6[-1 -1 2] on (1 1 1) in rock-salt crystals", "Slip in rock-salt HfN"], "definition": "It's the generalised stacking-fault energy: the excess over the perfect crystal, for each unit of area, as the crystal above a plane slips on that below. Its highest value is the unstable fault energy, and isn't a dislocation's Peierls barrier. On the straight path the atoms and the cell relax only along the normal. No atom relaxes along the vector, and the plane keeps its smallest cell, so a lower route may exist.", "method": "r²SCAN, with plane waves and PAW, in a leaning periodic cell of 16 atoms with no vacuum, and one slip plane in its 21 Å. The learned potential PET-MAD mapped 77 shifts, up to 0.7 Å to either side of the straight path. It found no route over 4% lower, and r²SCAN's top fell by under 2% when it was shaken and freed sideways. The plane waves faded out smoothly about a cutoff of 510 eV, with Gaussian smearing of 0.2 eV, and energies are taken to zero width. It was relaxed on 10×10×2 (generalised) k-points, and its energy is on 18×18×2 (generalised). The DFT code's search for lower electronic states ran on each final structure, and included magnetic ones. PBEsol, RPBE and LDA repeated the highest points and the end as single points on r²SCAN's structures, at 480, 480 and 480 eV. The structures were scaled by 0.995 for PBEsol, 1.011 for RPBE and 0.988 for LDA, which brings the pure host to that functional's own volume. There is no spin–orbit coupling, and no vibration or temperature. Neighbours are listed out to 2.76 Å, or to 1.22 times the nearest one's distance if that is more.", "known_errors": "The energy of slip hasn't been checked against measurements. Cells half as long again moved six curves' tops by 0.3% on average. A search on a wider grid, with about four times the points, found no lower unbroken path for any of 20 curves drawn at random.", "geometry_r2SCAN": {"vector_in_the_printed_cells_ang": [-1.6, -0.924, 0.0], "its_length_ang": 1.848, "gap_between_the_atomic_planes_ang": 1.306}, "straight_path": {"highest_energy_mJ_per_m2": {"r2SCAN": 1440, "PBEsol": 1572, "RPBE": 1313, "LDA": 1668}, "agreement": "The methods agree on the sign. They span 355, or 24% of their mean size.", "its_share_of_the_vector": 0.55, "steepest_slope_r2SCAN_GPa": 24.19, "curve_r2SCAN": {"share_of_the_vector": [0.1, 0.2, 0.3, 0.4, 0.5, 0.55, 0.6, 0.7, 0.8, 0.9, 1.0], "energy_mJ_per_m2": [176, 581, 1002, 1294, 1426, 1440, 1424, 1318, 1138, 958, 876], "restoring_stress_GPa": [17.75, 24.19, 20.24, 11.53, 3.46, 0.06, -2.98, -8.03, -10.39, -7.86, 0.0], "expansion_along_the_normal_ang": [0.03, 0.08, 0.14, 0.2, 0.24, 0.26, 0.27, 0.27, 0.26, 0.25, 0.25], "shortest_distance_across_the_plane_ang": ["Hf–N 2.21", "Hf–N 2.20", "Hf–N 2.22", "Hf–N 2.25", "Hf–N 2.26", "Hf–N 2.27", "Hf–N 2.27", "Hf–N 2.28", "Hf–N 2.29", "Hf–N 2.32", "Hf–N 2.37"]}, "at_the_highest_point_r2SCAN": {"on_the_coarser_mesh_mJ_per_m2": 1430, "nearest_inequivalent_atoms": [{"element": "Hf", "height_ang": -3.36, "neighbours_ang": "3 N at 2.224, 3 N at 2.281", "bader_charge_e": 2.06}, {"element": "N", "height_ang": -2.12, "neighbours_ang": "3 Hf at 2.224, 3 Hf at 2.267", "bader_charge_e": -2.02}, {"element": "Hf", "height_ang": -0.8, "neighbours_ang": "5 N at 2.268", "bader_charge_e": 1.78}, {"element": "N", "height_ang": 0.8, "neighbours_ang": "3 Hf at 2.262, 2 Hf at 2.270", "bader_charge_e": -1.89}, {"element": "Hf", "height_ang": 2.11, "neighbours_ang": "3 N at 2.247, 3 N at 2.262", "bader_charge_e": 2.08}, {"element": "N", "height_ang": 3.39, "neighbours_ang": "3 Hf at 2.247, 3 Hf at 2.257", "bader_charge_e": -2.03}], "cell_ang": [[3.2, 0.0, 0.0], [1.6, 2.771, 0.0], [-0.88, 1.339, 21.16]], "atoms_ang": ["N 3.200 1.848 0.627", "Hf 1.600 0.924 1.956", "N 1.600 2.771 3.247", "Hf 3.200 1.848 4.521", "N 1.600 0.924 5.862", "Hf 1.600 2.771 7.200", "N 3.200 1.848 8.439", "Hf 1.600 0.924 9.752", "N 0.720 2.263 11.359", "Hf 2.320 1.339 12.663", "N 2.320 3.187 13.942", "Hf 0.720 2.263 15.238", "N 2.320 1.339 16.571", "Hf 2.320 3.187 17.885", "N 0.720 2.263 19.176", "Hf 2.320 1.339 20.472"]}}, "energy_at_the_straight_path's_end_mJ_per_m2": {"r2SCAN": 876, "PBEsol": 1040, "RPBE": 876, "LDA": 1099}, "perfect_crystal_r2SCAN": {"space_group": "Fm-3m (225)", "unstrained_cell_to_which_the_indices_refer": {"a_ang": 4.526, "b_ang": 4.526, "c_ang": 4.526, "alpha": 90.0, "beta": 90.0, "gamma": 90.0}, "bulk_modulus_at_fixed_shape_and_sites_GPa": 282, "atoms": [{"element": "N", "neighbours_ang": "6 Hf at 2.263", "bader_charge_e": -2.02}, {"element": "Hf", "neighbours_ang": "6 N at 2.263", "bader_charge_e": 2.02}]}, "run_times": ["r²SCAN relaxation of the perfect crystal, in the DFT code (2 atoms): 21 s on 8 vCPUs (AMD EPYC).", "a search of paths of slip on the learned potential PET-MAD (10 atoms): 29 s on 16 vCPUs (AMD EPYC).", "r²SCAN single points of the perfect crystal, in the DFT code (16 atoms): 332 s on 8 vCPUs (Intel Xeon).", "r²SCAN relaxations and single points along a slip, in the DFT code, 3 runs (16 atoms): 300 to 6,142 s each on 16 vCPUs (AMD EPYC, AMD EPYC 9755, Intel Xeon).", "PBEsol search for the perfect crystal's volume, in the DFT code (2 atoms): 9 s on 8 vCPUs (AMD EPYC).", "PBEsol single points on r²SCAN's structures, in the DFT code (16 atoms): 312 s on 16 vCPUs (Intel Xeon).", "RPBE search for the perfect crystal's volume, in the DFT code (2 atoms): 13 s on 8 vCPUs (AMD EPYC).", "RPBE single points on r²SCAN's structures, in the DFT code (16 atoms): 528 s on 16 vCPUs (Intel Xeon).", "LDA search for the perfect crystal's volume, in the DFT code (2 atoms): 7 s on 8 vCPUs (AMD EPYC).", "LDA single points on r²SCAN's structures, in the DFT code (16 atoms): 334 s on 16 vCPUs (Intel Xeon 6975P-C)."]}